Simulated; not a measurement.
{"property": "nucleation of a metal on a surface: a small cluster, flat against heaped", "metal": "Pt", "atoms": 2, "substrate": "Ir(111)", "series": ["Pt clusters on Ir(111), by the number of atoms", "Clusters of 2 atoms on Ir(111), by the metal", "Clusters of 2 Pt atoms, by the substrate"], "slab": "The slab was cut from the bulk crystal, and its lowest 32 atoms are held. Its cell has 64 atoms.", "method": "Plane-wave PAW DFT, with a dipole correction, a 3×3 k-mesh and 0.15 eV of Gaussian smearing, from which the energies are extrapolated to none. r²SCAN+rVV10 (cutoff 570 eV) chose the structures. RPBE (420 eV) and PBEsol (420 eV) relaxed those again wherever they give a value, with no wider search. Each of these has its own lattice constant. In the DFT code each final energy had a search for lower electronic states with collinear spins, which doesn't try every magnetic order. There is no spin–orbit, zero-point or thermal term, and no vibrations were calculated. The free atom is in each method's lowest state, which needn't be the real atom's.", "search": "The learned potentials PET-MAD-S v1.6.0 and PET-OMat-S v1.0.0 (with D3) relaxed 200 random, grown and altered starts, and any that split or came within 4.3 Å of its periodic image was dropped. r²SCAN+rVV10 at 450 eV on a 2×2 k-mesh shifted off Γ began to relax 9 of their low structures, and went on with 5, of which 2 had the full settings. A potential also chose some of the relaxations' steps, but every structure here ends on DFT's own forces (at most 0.06 eV/Å, or 0.08 in the other relaxed methods).", "definitions": "A cluster is heaped if an atom sits on top of others, or stands over 1.2 Å above one and clearly further from the slab, so an upright one counts. Any other is called flat, and can be tilted, puckered or even three-dimensional. Either may be a saddle. One under which a bond of the slab has parted counts apart, as reacted. Reactions, alloying and defects weren't searched for. But for their difference, the energies are of the lower of flat and heaped, and a positive binding is a gain.", "known_errors": "This method missed our own marks against measurements. In r²SCAN+rVV10, dimers' binding on metals had a median error of 47% (0.09 eV; always guessing the measured median gives 34%), too strong in 6 of 14, with the right sign in 10 of 11 changes over 0.1 eV. Lone atoms' binding, nearly all on metals, had a median error of 26% (0.53 eV; always guessing the measured median gives 15%), too strong in 21 of 26, with the right sign in 48 of 62 changes over 0.1 eV. Whether the flat cluster of six is the lower gave the observed wetting in 50 of 59 pairs, and wrongly said 'wets' in 9 and 'does not wet' in 0, while guessing that metals alone are wetted gets 50. No nitride, silica or passivated face was among these. A search of twice the effort from another seed, on 25 random pairs of this sort, ended over 0.1 eV lower for 8 of 129 structures and as much higher for 1 (by at most 1.2 eV, or 11% of that one's binding against free atoms). It found 6 forms that the first hadn't, and missed 3. With a denser mesh (and a metal one layer thicker) or a wider sheet, the binding per atom of 12 clusters of four against free atoms moved by at most 0.09 eV (2%). Heaped less flat moved by at most 0.11 eV (10% of its mean size), but for one case whose new search missed the lowest heap, by 2.0 eV.", "doubts": ["Some of these results are doubtful; see the notes after them."], "energies_eV": {"heaped less flat, for the whole cluster (positive if flat is lower)": {"r²SCAN+rVV10": 2.64, "RPBE": 1.96, "PBEsol": 2.54}, "binding per atom, against lone adatoms": {"r²SCAN+rVV10": 0.15, "RPBE": 0.1, "PBEsol": 0.18}, "binding of the last atom, against a lone adatom": {"r²SCAN+rVV10": 0.31, "RPBE": 0.2, "PBEsol": 0.37}, "energy per atom over the bulk metal": {"r²SCAN+rVV10": 0.79, "RPBE": 0.51, "PBEsol": 0.83}, "binding per atom, against free atoms": {"r²SCAN+rVV10": 5.32, "RPBE": 4.32, "PBEsol": 5.58}}, "agreement_on_the_sign": {"heaped less flat, for the whole cluster (positive if flat is lower)": "all 3 methods agree", "binding per atom, against lone adatoms": "all 3 methods agree"}, "structures_in_r²SCAN+rVV10": {"surface_cell_ang": [[10.84, 0.0], [5.42, 9.39]], "flat": {"shape": "a line", "raised_atoms": 0, "distances_between_neighbours_ang": [2.66], "each_atom's_nearest_in_the_slab_ang": ["Ir 2.54, Ir 2.60, Ir 2.63", "Ir 2.54, Ir 2.60, Ir 2.63"], "heights_over_the_clean_slab's_highest_atom_but_H_ang": [2.07, 2.07], "largest_move_of_a_slab_atom_but_H_ang": 0.07, "bader_charge_e": -0.29, "atoms'_Hirshfeld_moments_muB": [0.0, 0.0], "moment_of_the_cell_muB": 0.0, "work_function_eV": 5.04, "binding_within_the_cluster_lifted_off_and_frozen_eV": 2.81, "binding_of_that_frozen_cluster_to_the_slab_eV": 7.83, "distance_to_its_periodic_image_ang": 8.2, "atoms_from_its_middle_ang": ["Pt 0.67 1.15 0.00", "Pt -0.67 -1.15 0.00"], "nearest_slab_atoms_ang": ["Ir 0.63 -1.95 -2.04", "Ir 2.00 0.43 -2.04", "Ir -0.80 0.46 -2.03", "Ir 0.60 2.82 -2.03", "Ir -2.14 -1.94 -2.03"]}, "heaped": {"shape": "a line", "raised_atoms": 1, "distances_between_neighbours_ang": [2.3], "each_atom's_nearest_in_the_slab_ang": ["Ir 4.52", "Ir 2.53, Ir 2.53, Ir 2.53"], "heights_over_the_clean_slab's_highest_atom_but_H_ang": [4.26, 1.96], "largest_move_of_a_slab_atom_but_H_ang": 0.1, "bader_charge_e": -0.23, "atoms'_Hirshfeld_moments_muB": [0.0, 0.0], "moment_of_the_cell_muB": 0.0, "work_function_eV": 5.59, "binding_within_the_cluster_lifted_off_and_frozen_eV": 3.71, "binding_of_that_frozen_cluster_to_the_slab_eV": 4.3, "distance_to_its_periodic_image_ang": 10.8, "atoms_from_its_middle_ang": ["Pt 0.00 0.00 1.15", "Pt 0.00 0.00 -1.15"], "nearest_slab_atoms_ang": ["Ir 0.01 -1.64 -3.06", "Ir -1.42 0.83 -3.06", "Ir 1.43 0.83 -3.06"]}}, "lone_adatom": {"binding_against_the_free_atom_eV": {"r²SCAN+rVV10": 5.17, "RPBE": 4.22, "PBEsol": 5.4}, "in_r²SCAN+rVV10": {"each_atom's_nearest_in_the_slab_ang": ["Ir 2.56, Ir 2.56, Ir 2.56"], "heights_over_the_clean_slab's_highest_atom_but_H_ang": [2.04], "largest_move_of_a_slab_atom_but_H_ang": 0.05, "bader_charge_e": -0.15, "atoms'_Hirshfeld_moments_muB": [0.0], "moment_of_the_cell_muB": 0.0, "work_function_eV": 5.15}}, "free_atom's_unpaired_electrons": {"r²SCAN+rVV10": 2.0, "RPBE": 2.0, "PBEsol": 2.0}, "bulk_metal_cohesive_energy_eV": {"r²SCAN+rVV10": 6.11, "RPBE": 4.83, "PBEsol": 6.41}, "clean_slab_in_r²SCAN+rVV10": {"work_function_eV": 5.57}, "notes_on_the_results": {"doubts": ["The program questioned the state or energy of the free atom in PBEsol (fractionally_occupied_shell)."]}, "run_times": ["search for a cluster's structures on the learned potential PET-MAD-S v1.6.0, 2 runs (65 to 66 atoms): 72 to 122 s each on 8 vCPUs (Intel Xeon).", "search for a cluster's structures on the learned potential PET-OMat-S v1.0.0, 2 runs (65 to 66 atoms): 65 to 238 s each on 8 vCPUs (AMD EPYC).", "r²SCAN+rVV10 points of a first look at a cluster (first steps chosen on PET-MAD-S v1.6.0, corrected to them), in the DFT code, 6 runs (65 to 66 atoms): 95 to 179 s each on 8 vCPUs (AMD EPYC 9755, Intel Xeon).", "r²SCAN+rVV10 points of a first look at a cluster (first steps chosen on PET-OMat-S v1.0.0, corrected to them), in the DFT code, 7 runs (65 to 66 atoms): 85 to 308 s each on 8 vCPUs (AMD EPYC 9755, Intel Xeon).", "r²SCAN+rVV10 points that relax a cluster (first steps chosen on PET-OMat-S v1.0.0, corrected to them), in the DFT code, 2 runs (66 atoms): 408 to 810 s each on 8 vCPUs (AMD EPYC 9755, Intel Xeon).", "r²SCAN+rVV10 points that relax a cluster, with the search for lower states (first steps chosen on PET-OMat-S v1.0.0, corrected to them), in the DFT code (66 atoms): 1,473 s on 16 vCPUs (Intel Xeon).", "r²SCAN+rVV10 points that relax a cluster, with the search for lower states (first steps chosen on PET-MAD-S v1.6.0, corrected to them), in the DFT code, 2 runs (65 to 66 atoms): 1,054 to 2,635 s each on 16 vCPUs (AMD EPYC, Intel Xeon).", "RPBE points that relax a cluster, with the search for lower states (first steps chosen on PET-OMat-S v1.0.0, corrected to them), in the DFT code (66 atoms): 340 s on 16 vCPUs (AMD EPYC).", "PBEsol points that relax a cluster, with the search for lower states (first steps chosen on PET-OMat-S v1.0.0, corrected to them), in the DFT code (66 atoms): 297 s on 16 vCPUs (AMD EPYC).", "r²SCAN+rVV10 single points of a cluster lifted off its slab, with the search for lower states, in the DFT code, 2 runs (2 atoms): 99 to 288 s each on 8 vCPUs (Intel Xeon).", "RPBE points that relax a cluster, with the search for lower states (first steps chosen on PET-MAD-S v1.6.0, corrected to them), in the DFT code, 2 runs (65 to 66 atoms): 434 to 676 s each on 16 vCPUs (AMD EPYC).", "PBEsol points that relax a cluster, with the search for lower states (first steps chosen on PET-MAD-S v1.6.0, corrected to them), in the DFT code, 2 runs (65 to 66 atoms): 614 to 1,250 s each on 16 vCPUs (Intel Xeon).", "r²SCAN+rVV10 relaxation of a bulk metal in the DFT code, 2 runs (1 atoms): 10 to 12 s each on 8 vCPUs (AMD EPYC).", "r²SCAN+rVV10 relaxation of a clean slab (64 atoms): 576 s on 16 vCPUs (AMD EPYC).", "test of whether clusters break a slab's bonds, on the learned potential PET-MAD-S v1.6.0 (68 atoms): 55 s on 4 vCPUs (Intel Xeon).", "test of whether clusters break a slab's bonds, on the learned potential PET-OMat-S v1.0.0 (68 atoms): 30 s on 4 vCPUs (Intel Xeon).", "RPBE relaxation of a bulk metal in the DFT code, 2 runs (1 atoms): 8 to 9 s each on 8 vCPUs (AMD EPYC).", "RPBE relaxation of a clean slab, 2 runs (64 atoms): 17 to 222 s each on 16 vCPUs (AMD EPYC).", "PBEsol relaxation of a bulk metal in the DFT code, 2 runs (1 atoms): 7 to 8 s each on 8 vCPUs (AMD EPYC).", "PBEsol relaxation of a clean slab, 2 runs (64 atoms): 17 to 204 s each on 16 vCPUs (AMD EPYC).", "r²SCAN+rVV10 single point of a clean slab, with the search for lower states, in the DFT code (64 atoms): 574 s on 16 vCPUs (AMD EPYC).", "r²SCAN+rVV10 states of a free atom in the DFT code (1 atoms): 323 s on 8 vCPUs (AMD EPYC).", "RPBE single point of a clean slab, with the search for lower states, in the DFT code (64 atoms): 209 s on 16 vCPUs (AMD EPYC).", "RPBE states of a free atom in the DFT code (1 atoms): 24 s on 8 vCPUs (AMD EPYC).", "PBEsol single point of a clean slab, with the search for lower states, in the DFT code (64 atoms): 223 s on 16 vCPUs (AMD EPYC).", "PBEsol states of a free atom in the DFT code (1 atoms): 16 s on 8 vCPUs (AMD EPYC)."]}